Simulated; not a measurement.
{"material": "Pm-3m ErMg(100) on Aea2 Si₂CN₄(100)", "family": "metals on semiconductors and insulators", "design": {"substrate": "Si2CN4", "film": "ErMg", "fit": 1}, "method": "One abrupt interface between two stoichiometric slabs in vacuum, at 0 K, with the film strained to the substrate. Indices are on the axes of each space group's standard setting. Each crystal was relaxed beforehand in r²SCAN+rVV10 in VASP. The learned potential PET-MAD ranked its faces and endings, and with D3 chose the arrangement, and but for magnetic metals and some other magnets set the film's thinning and inner displacements and each slab's far face, which DFT holds as they are. r²SCAN+rVV10 in our DFT code (PAW, 480 eV, dipole correction) relaxed up to 6 Å on each side of the interface, and the same atoms of each slab alone, for up to three pairs of endings. The values are those of the pair with the highest work of separation less the cost of its two cuts, which is the potential's less what the bare slabs gain in DFT. Band edges are those of the unstrained bulk crystals in HSE06, plus any spin–orbit shift from r²SCAN in VASP, lined up by the atoms' potentials in each slab's middle, and followed to the interface along any field there.", "check_against_measurements": {"summary": "The barriers were compared with published measurements on 249 pairs, whatever face was measured and with a pair's two barriers related by its measured gap, and were 0.45 eV off for electrons and 0.53 for holes (root mean square), with the largest misses on wide gaps. Their differences between two substrates under one metal beat predicting none, though for electrons only narrowly without the gaps of over 5 eV, but those between two metals on one substrate didn't: they were 0.44 eV off against 0.38, though 70% of those measured at 0.2 eV or more had the right sign. The works were compared with those of 62 pairs, mostly from liquid drops on ceramics or glass and then raised by 28% (the median by which the solid metals' calculated surface energies exceed their liquids' measured surface tensions), and were 0.76 J/m² too high on average, most of all on nitrides, SiC and diamond, and their differences were worse than predicting none (1.04 against 0.54 J/m²). The dipole is unchecked. Where two metals' barriers were calculated to differ by 0.65 eV or more, the measured difference was typically a third of that, so a ranking of metals is the calculation's, and may not hold in real contacts. The 25 electron barriers that were calculated at 0.6 eV or less, with 1.5 eV or more for holes, were 0.5 eV too low on average. About a fifth of the library was added after this comparison: most of its magnets, ordered alloys and semimetals, every crystal of over 24 atoms, and those with Pr, Nd or a noble gas. Eleven electron barriers with those metals, seven of them Cr's, were then 0.77 eV off, or 0.43 without Cr on BN, which was 2.2 eV too low. Three more were stopped unfinished.", "properties": {"electron barrier": {"bar": "missed, with an error in a change of substrate of 0.63 eV, against a bar of 0.40 and 1.31 for predicting no change", "least_change_taken_as_resolved": "0.65 eV"}, "hole barrier": {"bar": "missed, with an error in a change of substrate of 0.80 eV, against a bar of 0.40 and 1.71 for predicting no change", "least_change_taken_as_resolved": "0.8 eV"}}, "failed": {"a barrier's change between two metals on one substrate": "an error of 0.44 eV, against a bar of 0.40 and 0.38 for predicting no change", "work of separation": "an error in a change of 1.04 J/m², against a bar of 0.45 and 0.54 for predicting no change"}}, "known_limit": "Against measurements of liquid metals on crystals with a gap, this method's works of separation did worse than predicting no change. They are those of ideal, clean faces, and can be many times the measured ones, above all on diamond, SiC and nitrides. Where our DFT code holds a lanthanide's 4f shell in the core, it uses pslibrary's PAW files with an added f projector. That projector was set by agreement with VASP, so a repeat in VASP isn't wholly independent. Our DFT code often warns that a k-mesh, which is shifted off Γ, lacks the crystal's symmetry. For 107 bulk crystals with that warning, the HSE06 gaps were within 0.1 eV of VASP's. Its effect on the slabs is untested.", "warnings": ["The 4f electrons of Er are held in the core, as for a trivalent atom, by pslibrary's PAW files with an added f projector that was set by agreement with VASP.", "Nothing tests how far the two crystals would react in time, or whether this interface could be grown. Other faces, endings or oxygen contents can give very different values."], "caution": "Some of these results are doubtful; see the notes after them.", "substrate": {"formula": "Si2CN4", "space_group": "Aea2", "lattice_lengths_A": [5.447, 13.937, 4.835], "face": "(100)", "cells_in_the_ending": 1, "outer_planes_before_relaxing": "SiN, CN₂ at 0.7 Å, SiN at 1.3 Å, SiN at 2.8 Å", "on_the_relaxed_bare_face": "each element's outermost atom lies at a depth of 0.0 Å for N, 0.4 Å for C and 0.5 Å for Si", "hse06_gap_eV": 5.77, "r2scan_rvv10_gap_without_spin_orbit_coupling_eV": 4.9, "spin_orbit_coupling_included": false, "bare_ionisation_energy_eV": 7.69, "bare_electron_affinity_eV": 1.92}, "film": {"formula": "ErMg", "space_group": "Pm-3m", "lattice_lengths_A": [3.749, 3.749, 3.749], "face": "(100)", "cells_in_the_ending": 1, "outer_planes_before_relaxing": "Er, Mg at 1.9 Å", "on_the_relaxed_bare_face": "each element's outermost atom lies at a depth of 0.0 Å for Er and 1.9 Å for Mg", "note": "The lattice lengths are the unstrained crystal's, and the bare levels the strained film's.", "bare_work_function_eV": 3.1}, "fit": "10 cells of ErMg(100) on 4 of Si₂CN₄(100), with [010] along [011], in 134.8 Å² and 276 atoms; the film is strained by +0.8% and −4.8% in the plane and +3.2% along its normal", "values": {"electron_barrier_eV": 2.24, "hole_barrier_eV": 3.53, "work_of_separation_J_per_m2": 2.38, "shortest_distance_across_A": 2.19, "interface_dipole_eV": -1.06}, "standard_errors": {}, "definitions": {"electron_barrier_eV": "The substrate's conduction edge less the Fermi level.", "hole_barrier_eV": "The Fermi level less the substrate's valence edge.", "work_of_separation_J_per_m2": "The energy to part the interface into two relaxed slabs, with the film still strained.", "shortest_distance_across_A": "The shortest distance between an atom of the substrate and one of the film.", "interface_dipole_eV": "How far joining raises the film's levels against the substrate's, from where a common vacuum level puts them."}, "search": ["the learned potential PET-MAD, with D3's dispersion, relaxed 32 placings of 2 pairs of endings, and has a work of separation of 2.19 J/m² for this one", "Si₂CN₄ ends, before relaxing and in one cell of its face, in SiN, CN₂ at 0.7 Å, SiN at 1.3 Å, SiN at 2.8 Å", "ErMg ends, before relaxing and in one cell of its face, in Er, Mg at 1.9 Å", "the potential has no spin, and was given Y in place of Er"], "other_endings": ["in the same DFT with ErMg ending in Mg, Er at 1.9 Å, which ranks 1.11 J/m² behind: electron barrier 2.92 eV, hole barrier 2.85 eV, dipole −1.34 eV and work of separation 1.29 J/m², with a bare work function of 3.49 eV for ErMg and Mg–N nearest across (its joined cell's furthest atom, of Mg, moved 1.37 Å; less sure, for a rearranged joined cell)"], "bonding": "shortest distance across 2.19 Å (Er–N, the film's atom first); contacts within 1.17 times their covalent radii and 0.7 Å of both atoms' shortest: Er–N 13.4 per nm² at 2.19–2.96 Å, Er–C 3.0 per nm² at 2.36–2.49 Å, Er–Si 5.9 per nm² at 2.64–3.07 Å", "structure": {"cell_A": [[-2.418, 6.968, 0.0], [-16.923, -6.968, 0.0], [0.0, 0.0, 48.0]], "symbols": "N Si N C N Si N N Si N C N Si N N Si N C N Si N N Si N C N Si N N Si N C N Si N N Si N C N Si N N Si N C N Si N N Si N C N Si N N Si N C N Si N N Si N C N Si N N Si N C N Si N N Si N C N Si N N Si N C N Si N N Si N C N Si N N Si N C N Si N N Si N C N Si N N Si N C N Si N N Si N C N Si N N Si N C N Si N N Si N C N Si N N Si N C N Si N N Si N C N Si N N Si N C N Si N N Si N C N Si N N Si N C N Si N N Si N C N Si N N Si N C N Si N N Si N C N Si N Mg Er Mg Er Mg Er Mg Er Mg Er Mg Er Mg Er Mg Er Mg Er Mg Er Mg Er Mg Er Mg Er Mg Er Mg Er Mg Er Mg Er Mg Er Mg Er Mg Er Mg Er Mg Er Mg Er Mg Er Mg Er Mg Er Mg Er Mg Er Mg Er Mg Er Mg Er Mg Er Mg Er Mg Er Mg Er Mg Er Mg Er Mg Er Mg Er Mg Er", "substrate_atoms": 196, "positions_from_the_learned_potential_A": [[-10.4, 2.68, 7.35], [-11.89, 2.33, 7.85], [-12.62, 0.84, 7.78], [-12.38, -0.37, 7.81], [-7.4, -1.54, 7.84], [-9.69, 3.79, 8.37], [-10.42, -3.47, 8.64], [-7.99, -3.23, 9.98], [-9.67, -2.87, 10.1], [-9.94, -1.2, 10.29], [-9.89, -0.04, 10.59], [-9.9, 1.13, 10.87], [-9.67, 2.79, 11.21], [-10.42, -3.78, 11.37], [-10.41, 3.17, 12.72], [-12.08, 2.82, 12.88], [-12.36, 1.2, 13.26], [-12.33, -0.0, 13.4], [-7.53, -1.2, 13.54], [-7.25, -2.82, 13.93], [-10.41, -3.17, 14.08], [-7.99, -3.17, 15.45], [-9.66, -2.82, 15.6], [-9.94, -1.2, 15.98], [-9.91, -0.0, 16.13], [-9.94, 1.2, 16.27], [-9.66, 2.82, 16.65], [-10.41, -3.8, 16.81], [-10.41, 3.17, 18.17], [-12.08, 2.82, 18.32], [-12.36, 1.2, 18.71], [-12.33, -0.0, 18.85], [-7.53, -1.2, 18.99], [-7.25, -2.82, 19.37], [-10.41, -3.17, 19.53], [-8.0, -3.21, 20.88], [-9.67, -2.85, 21.03], [-9.93, -1.24, 21.51], [-9.84, -0.05, 21.64], [-9.78, 1.14, 21.8], [-9.65, 2.8, 22.07], [-10.43, -3.91, 22.18], [-10.46, 3.24, 23.54], [-9.74, -3.98, 23.74], [-12.31, 1.46, 24.59], [-12.49, 0.27, 24.05], [-7.1, -1.03, 24.04], [-7.37, -2.69, 24.72], [-10.4, -2.73, 24.71], [-5.57, 2.68, 7.35], [-7.06, 2.33, 7.85], [-7.78, 0.84, 7.78], [-7.54, -0.37, 7.81], [-4.99, 5.42, 7.84], [-4.86, 3.79, 8.37], [-8.01, 3.5, 8.64], [-5.57, 3.74, 9.98], [-7.25, 4.1, 10.1], [-5.11, -1.2, 10.29], [-5.05, -0.04, 10.59], [-5.06, 1.13, 10.87], [-4.83, 2.79, 11.21], [-8.0, 3.19, 11.37], [-5.57, 3.17, 12.72], [-7.25, 2.82, 12.88], [-7.53, 1.2, 13.26], [-7.5, -0.0, 13.4], [-5.11, 5.77, 13.54], [-4.83, 4.15, 13.93], [-7.99, 3.8, 14.08], [-5.57, 3.8, 15.45], [-7.25, 4.15, 15.6], [-5.11, -1.2, 15.98], [-5.08, -0.0, 16.13], [-5.11, 1.2, 16.27], [-4.83, 2.82, 16.65], [-7.99, 3.17, 16.81], [-5.57, 3.17, 18.17], [-7.25, 2.82, 18.32], [-7.53, 1.2, 18.71], [-7.5, -0.0, 18.85], [-5.11, 5.77, 18.99], [-4.83, 4.15, 19.37], [-7.99, 3.8, 19.53], [-5.56, 3.78, 20.91], [-7.24, 4.19, 21.02], [-5.02, -1.12, 21.37], [-5.0, 0.04, 21.68], [-5.03, 1.2, 22.04], [-4.83, 2.88, 22.17], [-7.99, 3.25, 22.28], [-5.6, 3.41, 23.66], [-7.28, 3.04, 23.82], [-7.41, 1.36, 24.4], [-7.26, 0.16, 24.18], [-2.49, -0.79, 23.76], [-4.83, 4.63, 24.67], [-8.14, 3.79, 25.11], [-17.66, -4.29, 7.35], [-2.22, 2.33, 7.85], [-2.95, 0.84, 7.78], [-2.7, -0.37, 7.81], [-17.08, -1.54, 7.84], [-16.94, -3.18, 8.37], [-3.17, 3.5, 8.64], [-17.66, -3.23, 9.98], [-2.42, 4.1, 10.1], [-2.69, 5.76, 10.29], [-0.22, -0.04, 10.59], [-17.15, -5.84, 10.87], [-16.92, -4.18, 11.21], [-3.16, 3.19, 11.37], [-17.66, -3.8, 12.72], [-2.41, 2.82, 12.88], [-2.69, 1.2, 13.26], [-2.66, -0.0, 13.4], [-17.2, -1.2, 13.54], [-16.92, -2.82, 13.93], [-3.15, 3.8, 14.08], [-17.66, -3.17, 15.45], [-2.41, 4.15, 15.6], [-2.69, 5.77, 15.98], [-0.24, -0.0, 16.13], [-17.2, -5.77, 16.27], [-16.92, -4.15, 16.65], [-3.15, 3.17, 16.81], [-17.66, -3.8, 18.17], [-2.41, 2.82, 18.32], [-2.69, 1.2, 18.71], [-2.66, -0.0, 18.85], [-17.2, -1.2, 18.99], [-16.92, -2.82, 19.37], [-3.15, 3.8, 19.53], [-17.67, -3.19, 20.9], [-2.41, 4.18, 21.02], [-2.59, 5.84, 21.39], [-0.18, 0.04, 21.69], [-17.15, -5.77, 22.06], [-16.91, -4.09, 22.13], [-3.14, 3.27, 22.32], [-17.6, -3.58, 23.68], [-2.4, 3.17, 23.87], [-2.41, 1.51, 24.57], [-2.41, 0.38, 24.05], [-16.67, -0.84, 23.9], [-16.81, -2.42, 24.76], [-3.18, 4.14, 25.03], [-12.82, -4.29, 7.35], [-14.31, -4.64, 7.85], [-15.04, -6.13, 7.78], [-17.21, -0.37, 7.81], [-12.24, -1.54, 7.84], [-12.11, -3.18, 8.37], [-15.26, -3.47, 8.64], [-12.83, -3.23, 9.98], [-14.5, -2.87, 10.1], [-14.78, -1.2, 10.29], [-14.72, -0.04, 10.59], [-14.73, 1.13, 10.87], [-12.08, -4.18, 11.21], [-15.25, -3.78, 11.37], [-12.82, -3.8, 12.72], [-14.5, -4.15, 12.88], [-14.78, -5.77, 13.26], [-17.17, -0.0, 13.4], [-12.36, -1.2, 13.54], [-12.08, -2.82, 13.93], [-15.24, -3.17, 14.08], [-12.82, -3.17, 15.45], [-14.5, -2.82, 15.6], [-14.78, -1.2, 15.98], [-14.75, -0.0, 16.13], [-14.78, 1.2, 16.27], [-12.08, -4.15, 16.65], [-15.24, -3.8, 16.81], [-12.82, -3.8, 18.17], [-14.5, -4.15, 18.32], [-14.78, -5.77, 18.71], [-17.17, -0.0, 18.85], [-12.36, -1.2, 18.99], [-12.08, -2.82, 19.37], [-15.24, -3.17, 19.53], [-12.83, -3.16, 20.9], [-14.48, -2.73, 20.99], [-14.71, -1.09, 21.35], [-14.81, 0.07, 21.64], [-15.01, 1.22, 21.98], [-12.12, -4.12, 22.13], [-15.25, -3.68, 22.24], [-12.83, -3.55, 23.66], [-14.5, -3.85, 23.74], [-14.77, -5.48, 24.43], [-16.9, 0.31, 24.12], [-12.59, -0.79, 24.96], [-12.07, -2.46, 24.84], [-15.21, -3.02, 25.05], [-3.32, 5.77, 40.65], [-4.41, 3.33, 38.6], [-3.32, 5.77, 36.6], [-4.41, 3.33, 34.63], [-3.32, 5.77, 32.69], [-4.33, 3.31, 30.75], [-3.49, 5.91, 28.96], [-4.32, 3.27, 27.02], [-16.86, 0.19, 40.65], [-17.95, -2.25, 38.6], [-16.86, 0.19, 36.6], [-17.95, -2.25, 34.63], [-16.86, 0.19, 32.69], [-17.95, -2.22, 30.69], [-16.96, 0.27, 28.48], [-18.64, -1.87, 26.78], [-13.47, 1.58, 40.65], [-14.56, -0.85, 38.6], [-13.47, 1.59, 36.6], [-14.56, -0.85, 34.63], [-13.47, 1.59, 32.69], [-14.62, -0.87, 30.6], [-13.53, 1.53, 28.58], [-14.44, -1.18, 26.36], [-10.09, 2.98, 40.65], [-11.18, 0.54, 38.6], [-10.09, 2.98, 36.6], [-11.18, 0.54, 34.63], [-10.09, 2.98, 32.69], [-11.21, 0.49, 30.66], [-10.02, 2.86, 28.74], [-11.34, 0.53, 26.46], [-6.7, 4.37, 40.65], [-7.79, 1.93, 38.6], [-6.7, 4.37, 36.6], [-7.79, 1.93, 34.63], [-6.71, 4.37, 32.69], [-7.76, 1.92, 30.72], [-6.59, 4.41, 28.92], [-7.78, 2.01, 26.65], [-2.11, 2.28, 40.65], [-3.2, -0.16, 38.6], [-2.11, 2.28, 36.6], [-3.2, -0.16, 34.63], [-2.11, 2.28, 32.69], [-3.25, -0.1, 30.81], [-1.89, 2.25, 28.66], [-2.99, -0.14, 26.65], [-15.65, -3.29, 40.65], [-16.74, -5.73, 38.6], [-15.65, -3.29, 36.6], [-16.74, -5.73, 34.63], [-15.65, -3.29, 32.69], [-16.69, -5.72, 30.78], [-15.8, -3.35, 28.6], [-16.89, -5.05, 25.89], [-12.27, -1.9, 40.65], [-13.35, -4.34, 38.6], [-12.26, -1.9, 36.6], [-13.35, -4.34, 34.63], [-12.27, -1.9, 32.69], [-13.37, -4.34, 30.65], [-12.3, -1.99, 28.59], [-13.46, -4.44, 26.53], [-8.88, -0.51, 40.65], [-9.97, -2.94, 38.6], [-8.88, -0.5, 36.6], [-9.97, -2.94, 34.63], [-8.88, -0.5, 32.69], [-9.98, -2.96, 30.66], [-8.85, -0.4, 28.61], [-9.74, -2.89, 26.79], [-5.5, 0.89, 40.65], [-6.59, -1.55, 38.6], [-5.49, 0.89, 36.6], [-6.58, -1.55, 34.63], [-5.5, 0.89, 32.69], [-6.63, -1.57, 30.7], [-5.46, 0.85, 28.71], [-6.25, -1.64, 26.87]], "relaxed_positions_A": [[-10.4, 2.68, 7.35], [-11.89, 2.33, 7.85], [-12.62, 0.84, 7.78], [-12.38, -0.37, 7.81], [-7.4, -1.54, 7.84], [-9.69, 3.79, 8.37], [-10.42, -3.47, 8.64], [-7.99, -3.23, 9.98], [-9.67, -2.87, 10.1], [-9.94, -1.2, 10.29], [-9.89, -0.04, 10.59], [-9.9, 1.13, 10.87], [-9.67, 2.79, 11.21], [-10.42, -3.78, 11.37], [-10.41, 3.17, 12.72], [-12.08, 2.82, 12.88], [-12.36, 1.2, 13.26], [-12.33, 0.0, 13.4], [-7.53, -1.2, 13.54], [-7.25, -2.82, 13.93], [-10.41, -3.17, 14.08], [-7.99, -3.17, 15.45], [-9.66, -2.82, 15.6], [-9.94, -1.2, 15.98], [-9.91, 0.0, 16.13], [-9.94, 1.2, 16.27], [-9.66, 2.82, 16.65], [-10.41, -3.8, 16.81], [-10.41, 3.17, 18.17], [-12.08, 2.82, 18.32], [-12.36, 1.2, 18.71], [-12.33, 0.0, 18.85], [-7.53, -1.2, 18.99], [-7.25, -2.82, 19.37], [-10.41, -3.17, 19.53], [-7.99, -3.21, 20.89], [-9.67, -2.86, 21.06], [-9.96, -1.24, 21.47], [-9.86, -0.05, 21.61], [-9.81, 1.15, 21.74], [-9.67, 2.79, 22.11], [-10.42, -3.91, 22.2], [-10.48, 3.13, 23.6], [-9.79, -3.97, 23.83], [-12.76, 1.67, 24.79], [-13.28, 0.36, 24.96], [-7.08, -1.09, 24.07], [-7.35, -2.79, 24.79], [-10.3, -2.58, 24.68], [-5.57, 2.68, 7.35], [-7.06, 2.33, 7.85], [-7.78, 0.84, 7.78], [-7.54, -0.37, 7.81], [-4.99, 5.42, 7.84], [-4.86, 3.79, 8.37], [-8.01, 3.5, 8.64], [-5.57, 3.74, 9.98], [-7.25, 4.1, 10.1], [-5.11, -1.2, 10.29], [-5.05, -0.04, 10.59], [-5.06, 1.13, 10.87], [-4.83, 2.79, 11.21], [-8.0, 3.19, 11.37], [-5.57, 3.17, 12.72], [-7.25, 2.82, 12.88], [-7.53, 1.2, 13.26], [-7.5, 0.0, 13.4], [-5.11, 5.77, 13.54], [-4.83, 4.15, 13.93], [-7.99, 3.8, 14.08], [-5.57, 3.8, 15.45], [-7.25, 4.15, 15.6], [-5.11, -1.2, 15.98], [-5.08, 0.0, 16.13], [-5.11, 1.2, 16.27], [-4.83, 2.82, 16.65], [-7.99, 3.17, 16.81], [-5.57, 3.17, 18.17], [-7.25, 2.82, 18.32], [-7.53, 1.2, 18.71], [-7.5, 0.0, 18.85], [-5.11, 5.77, 18.99], [-4.83, 4.15, 19.37], [-7.99, 3.8, 19.53], [-5.58, 3.79, 20.89], [-7.25, 4.19, 21.05], [-5.05, -1.12, 21.35], [-5.04, 0.05, 21.65], [-5.06, 1.22, 21.96], [-4.83, 2.9, 22.17], [-8.01, 3.24, 22.29], [-5.6, 3.4, 23.65], [-7.27, 2.99, 23.83], [-7.4, 1.32, 24.37], [-7.22, 0.1, 24.18], [-2.47, -0.87, 23.96], [-4.83, 4.52, 24.77], [-8.09, 3.75, 25.12], [-17.66, -4.29, 7.35], [-2.22, 2.33, 7.85], [-2.95, 0.84, 7.78], [-2.7, -0.37, 7.81], [-17.08, -1.54, 7.84], [-16.94, -3.18, 8.37], [-3.17, 3.5, 8.64], [-17.66, -3.23, 9.98], [-2.42, 4.1, 10.1], [-2.69, 5.76, 10.29], [-0.22, -0.04, 10.59], [-17.15, -5.84, 10.87], [-16.92, -4.18, 11.21], [-3.16, 3.19, 11.37], [-17.66, -3.8, 12.72], [-2.41, 2.82, 12.88], [-2.69, 1.2, 13.26], [-2.66, 0.0, 13.4], [-17.2, -1.2, 13.54], [-16.92, -2.82, 13.93], [-3.15, 3.8, 14.08], [-17.66, -3.17, 15.45], [-2.41, 4.15, 15.6], [-2.69, 5.77, 15.98], [-0.24, 0.0, 16.13], [-17.2, -5.77, 16.27], [-16.92, -4.15, 16.65], [-3.15, 3.17, 16.81], [-17.66, -3.8, 18.17], [-2.41, 2.82, 18.32], [-2.69, 1.2, 18.71], [-2.66, 0.0, 18.85], [-17.2, -1.2, 18.99], [-16.92, -2.82, 19.37], [-3.15, 3.8, 19.53], [-17.67, -3.18, 20.89], [-2.41, 4.19, 21.04], [-2.64, 5.84, 21.33], [-0.18, 0.04, 21.62], [-17.12, -5.76, 21.94], [-16.91, -4.09, 22.14], [-3.15, 3.28, 22.31], [-17.64, -3.64, 23.64], [-2.41, 3.11, 23.88], [-2.71, 1.48, 24.45], [-2.55, 0.33, 24.0], [-16.94, -0.84, 23.78], [-16.9, -2.43, 24.71], [-3.15, 4.09, 25.06], [-12.82, -4.29, 7.35], [-14.31, -4.64, 7.85], [-15.04, -6.13, 7.78], [-17.21, -0.37, 7.81], [-12.24, -1.54, 7.84], [-12.11, -3.18, 8.37], [-15.26, -3.47, 8.64], [-12.83, -3.23, 9.98], [-14.5, -2.87, 10.1], [-14.78, -1.2, 10.29], [-14.72, -0.04, 10.59], [-14.73, 1.13, 10.87], [-12.08, -4.18, 11.21], [-15.25, -3.78, 11.37], [-12.82, -3.8, 12.72], [-14.5, -4.15, 12.88], [-14.78, -5.77, 13.26], [-17.17, 0.0, 13.4], [-12.36, -1.2, 13.54], [-12.08, -2.82, 13.93], [-15.24, -3.17, 14.08], [-12.82, -3.17, 15.45], [-14.5, -2.82, 15.6], [-14.78, -1.2, 15.98], [-14.75, 0.0, 16.13], [-14.78, 1.2, 16.27], [-12.08, -4.15, 16.65], [-15.24, -3.8, 16.81], [-12.82, -3.8, 18.17], [-14.5, -4.15, 18.32], [-14.78, -5.77, 18.71], [-17.17, 0.0, 18.85], [-12.36, -1.2, 18.99], [-12.08, -2.82, 19.37], [-15.24, -3.17, 19.53], [-12.83, -3.16, 20.89], [-14.49, -2.74, 21.01], [-14.71, -1.09, 21.33], [-14.8, 0.07, 21.64], [-14.96, 1.22, 21.98], [-12.11, -4.1, 22.15], [-15.24, -3.68, 22.25], [-12.78, -3.54, 23.67], [-14.48, -3.82, 23.78], [-14.67, -5.45, 24.46], [-17.0, 0.32, 24.05], [-12.43, -0.71, 24.86], [-11.98, -2.37, 24.91], [-15.26, -2.93, 24.98], [-3.07, 5.81, 40.55], [-4.15, 3.37, 38.5], [-3.06, 5.81, 36.5], [-4.15, 3.38, 34.53], [-3.07, 5.81, 32.59], [-4.09, 3.35, 30.67], [-3.32, 6.01, 28.93], [-4.03, 3.24, 27.08], [-16.6, 0.24, 40.55], [-17.69, -2.2, 38.5], [-16.6, 0.24, 36.5], [-17.69, -2.2, 34.53], [-16.6, 0.24, 32.59], [-17.7, -2.17, 30.62], [-16.56, 0.36, 28.43], [-18.52, -1.77, 26.78], [-13.22, 1.63, 40.55], [-14.31, -0.81, 38.5], [-13.22, 1.63, 36.5], [-14.31, -0.81, 34.53], [-13.22, 1.63, 32.59], [-14.34, -0.79, 30.64], [-13.25, 1.6, 28.67], [-14.21, -1.37, 26.33], [-9.83, 3.03, 40.55], [-10.92, 0.59, 38.5], [-9.83, 3.03, 36.5], [-10.92, 0.59, 34.53], [-9.84, 3.03, 32.59], [-10.93, 0.53, 30.7], [-9.87, 2.86, 28.69], [-11.24, 0.72, 26.32], [-6.45, 4.42, 40.55], [-7.54, 1.98, 38.5], [-6.45, 4.42, 36.5], [-7.54, 1.98, 34.53], [-6.45, 4.42, 32.59], [-7.49, 2.01, 30.61], [-6.36, 4.53, 28.83], [-7.56, 2.02, 26.64], [-1.86, 2.33, 40.55], [-2.95, -0.11, 38.5], [-1.85, 2.33, 36.5], [-2.94, -0.11, 34.53], [-1.86, 2.33, 32.59], [-3.02, -0.03, 30.79], [-1.61, 2.25, 28.66], [-2.72, -0.03, 26.45], [-15.39, -3.25, 40.55], [-16.48, -5.68, 38.5], [-15.39, -3.24, 36.5], [-16.48, -5.68, 34.53], [-15.4, -3.24, 32.59], [-16.41, -5.69, 30.75], [-15.37, -3.24, 28.79], [-16.2, -4.96, 26.3], [-12.01, -1.85, 40.55], [-13.1, -4.29, 38.5], [-12.01, -1.85, 36.5], [-13.1, -4.29, 34.53], [-12.01, -1.85, 32.59], [-13.09, -4.28, 30.69], [-12.07, -1.92, 28.65], [-12.41, -5.06, 25.85], [-8.63, -0.46, 40.55], [-9.71, -2.9, 38.5], [-8.62, -0.46, 36.5], [-9.71, -2.9, 34.53], [-8.63, -0.46, 32.59], [-9.72, -2.91, 30.64], [-8.68, -0.27, 28.59], [-9.6, -2.66, 26.75], [-5.24, 0.94, 40.55], [-6.33, -1.5, 38.5], [-5.24, 0.94, 36.5], [-6.33, -1.5, 34.53], [-5.24, 0.94, 32.59], [-6.42, -1.53, 30.59], [-5.19, 0.8, 28.65], [-6.19, -1.61, 26.84]], "largest_force_eV_per_A": 0.075}, "notes_on_the_results": {"warnings": ["The joined cell has rearranged, moving an atom of C in Si₂CN₄ by 1.2 Å and an atom of Er in ErMg by 1.4 Å, and another search could end elsewhere.", "The crystals have begun to react or mix, and the values include that. These atoms have lost at least half of their shortest bonds to their own crystal, and are bonded to the other: 1 Er of ErMg (from Mg to N)."]}, "run_times": ["structure search with the learned potential PET-MAD and D3 (276 atoms): 942 s on 16 vCPUs (AMD EPYC).", "r²SCAN+rVV10 potentials and edges of a bulk crystal in our DFT code (14 atoms): 5 s on 16 vCPUs (AMD EPYC).", "HSE06 band edges of a bulk crystal in our DFT code (14 atoms): 16 s on 16 vCPUs (AMD EPYC).", "r²SCAN+rVV10 relaxation of a slab in our DFT code, 5 runs (80 to 276 atoms): 57 to 3,415 s each on 16 vCPUs (AMD EPYC, Intel Xeon).", "r²SCAN+rVV10 single point of a slab in our DFT code, 5 runs (80 to 276 atoms): 22 to 724 s each on 16 vCPUs (AMD EPYC, Intel Xeon)."]}